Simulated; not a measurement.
{"formula": "AlTa4S8", "space_group": "P6_3/mmc", "property": "Bader charges", "method": {"name": "r²SCAN, with Bader's analysis of the density", "program": "our DFT code", "known_error": "In our tests on over 100 crystals, our DFT code's and VASP's mean charges of an element differed by 0.01 e in the median, and by about 0.3 e at most, in perchlorates, where our DFT code's match a calculation with all the electrons."}, "notes": ["Sites are numbered by element in the order of the structure's list, and are given only where an element's atoms differ by 0.05 e or more.", "A Bader charge is not an oxidation state: in a salt it's usually smaller, and in an alloy it also counts how the atoms share the space.", "Our own script averages the atoms' charges, and gives any maximum of the density on a bond between two like atoms of a non-metal or metalloid to those atoms.", "Electrons between the atoms, as in an electride, count as an atom's unless the density has a maximum there.", "The values leave out spin–orbit coupling."], "caution": "The crystal's structure or ground state is in some doubt; see the notes after the results.", "structure": {"cell": {"a": 6.657, "c": 12.105}, "sites": [["Al", "2a", 0, 0, 0], ["Ta", "2b", 0, 0, 0.25], ["Ta", "6h", 0.4942, 0.9884, 0.25], ["S", "4f", "1/3", "2/3", 0.1195], ["S", "12k", 0.1675, 0.335, 0.6208]], "relaxed_in": "r²SCAN", "starting_structure": "a guess, made by putting other elements into another crystal's structure, and relaxing or resizing it with learned potentials"}, "values": {"mean_charges_e": {"Al": 2.36, "Ta": 1.67, "S": -1.13}, "charges_of_unlike_sites_e": {"S1": -0.94, "S2": -1.19}, "mean_basin_volumes_Å3": {"Al": 4.7, "Ta": 13.2, "S": 21.9}}, "ground_state": {"method": "r²SCAN", "program": "our DFT code", "energy_above_hull_meV_per_atom": 0, "magnetic_order": "none"}, "notes_on_the_results": {"notes": ["The remaining notes are on the crystal's structure and ground state.", "Learned potentials relaxed some other structures of this formula and put them higher, and DFT didn't calculate them, so one may still be lower."]}, "run_times": {"this_property": ["Our DFT code, r²SCAN single point with Bader charges (26 atoms, 256 k-points): 21 s on 16 vCPUs (AMD EPYC)."]}}